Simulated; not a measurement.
{"series": "Thermal ALD from Co(CH2CHCH2)(CO)3 and SiH4", "what_changes": "the film or its face", "about": "These values are gathered from the members' own records, and the series may have further members that aren't given here. A pair of members is compared in the methods that have both. The methods disagree on it if two put it in opposite orders, each by more than any stated margin, and it's otherwise too close to tell if one is within that margin. Signs are counted likewise. A percentage is null where the mean size is within the margin. Agreement between methods doesn't show that they're right.", "quantities": [{"quantity": "the lowest temperature at which the precursor by itself goes on depositing its metal, or a carbide, nitride, oxide or phosphide of it, in K", "methods_and_checks": ["Our own mean-field simulations of thermal ALD on one face of the film, every 25 °C from 50 to 650 °C, with rate constants from plane-wave DFT: rev-vdW-DF2's structures and vibrations, and each functional's single points. Doses are 10 Pa of the precursor for 2 s and 100 Pa of each co-reactant for 10 s. optB88-vdW is close kin to rev-vdW-DF2, and RPBE has no dispersion, which can give a molecule a false barrier to landing. The model has only the film's own surface and buries free carbon only where a quantity says so, so it can miss the decomposition that ends a real window. It assumes that by-products never return, so that an uphill cycle can run, that a dose of Si or B limits itself, and that just one layer of a compound film can react in a cycle, and mixes freely. It also assumes that H and a co-reactant's own species don't crowd the precursor's, though in DFT's layers they do. Many windows rest on that, so a note gives rev-vdW-DF2's value with shared crowding where it differs. Each cycle has its own list of steps, whose choice can change a carbon-bearing precursor's growth hundreds of times, and decide whether there is any. A full layer can jam, since a step's products need their whole size in it, which can give a false lack of growth. Growth can be very sensitive to those sizes: making one residue 7% smaller cut one cycle's a hundredfold, and giving fragments that differ only in H their own sizes, in place of one, moved some onsets by over 200 K, in several functionals alike. Growth counts as the film's where it's near its composition, the precursor doesn't go on depositing with its residues, and no one foreign solid stays favoured, with over one atom a nm² of its foreign elements on the face, through all the doses (in unlimited growth, the precursor's) of the last cycle, or of most of the last ones where they swing. One usually is after some dose, so a real film may be impure. Growth doesn't count as self-limited where a longer dose of the precursor, or of a co-reactant with Al or Zn, was found to raise the deposit steeply, to several layers. All four functionals put every checked deposition from a halide, a carbonyl or RuO4 too far uphill, by about half of its enthalpy's mean size, so a lack of growth, or etching, may be false even where they agree. This model missed our pass mark against published processes (70% of each outcome right, and temperatures within 50 K, better than guessing their median and 75% in order). So did an earlier version, whose cases guided its changes. It ran at its own doses, on flat faces, and is fitted to no case, but wasn't built blind to any. Growth counted, self-limited or not, at any temperature that the paper tried, unless one foreign solid stayed favoured. The figures are rev-vdW-DF2's. Its new cases are too few for a pass. Of 6 processes that grew the metal, it grew it in 3, but all of those are just old cases with one more dose. In 6 that grew an oxide or a nitride, it grew no metal, but nothing else either. For 7 precursors, its temperatures of decomposition were a mean 219 K from the published ones (42% of the absolute temperature; +162 K with its sign), or 120 K (23%; +40 K) if their carbon can become graphite, against 85 K for guessing their median. Many of the published ones are only upper bounds, and one is disputed. On the old cases, which are no test of the changes, it grew the metal in 19 of the 24 that did (RPBE in 4, and rev-vdW-DF2 in 2 if every adsorbate crowds every other), and wrongly in 3 of the 11 that didn't. It was off by 78 K (16%; +58 K) in 18 lowest reported temperatures of growth, against 47 K for guessing, and by 267 K (50%; +255 K) in 8 of decomposition, or 126 K (24%; +37 K) with graphite, against 86 K. Temperatures outside 50 to 650 °C count as those ends, and without graphite 9 of the 15 precursors didn't decompose below 650 °C. Most of the processes that grew the metal burn the ligands of Ru, Rh or Ir, and none confirms the model's growth from a chloride, or of a silicide or an aluminide. The model also missed our pass mark on published processes for Co, Cu, Ni, Pt, W and four nitrides, with no silicide or aluminide among them. They were listed beforehand, but the model was then changed after runs on closely related cycles, and a few weren't calculated. In rev-vdW-DF2 it grew the metal in 13 of 15 that did (7 if every adsorbate crowds every other, and 4 in RPBE), though two of those were only a Cu precursor's own decomposition. The count stayed at 13 until more of nitrogen's steps were added, which made it 14, but that came after these results had been seen, so the gain is no test. It grew the metal in just 2 of 12 more that had been set aside as poorer tests. It grew a conducting nitride in 2 of 10 that did, and only from 450 °C. Of 28 that gave an oxide, another nitride or nothing, it wrongly grew the conductor in 11 (4 with that crowding), and nothing in 14. With O₂ or O₃ as the only co-reactant, all 12 processes of Co, Cu, Ni and W really gave oxides, but it gave the metal in 7. It was off by a mean 122 K (23% of the absolute temperature; +89 K with its sign) in 11 lowest reported temperatures of growth, most of all on the nitrides, against 79 K for guessing their median. In 11 temperatures of decomposition, many only bounds and none on Cu or Ni, it was off by 264 K (51%; +264 K), or 135 K (26%; +84 K) with graphite, against 66 K. Those figures count as 650 °C the 2 that didn't grow below that, and the 7 that didn't decompose (1 with graphite)."], "members": [{"member": "CoSi(100)", "note": "With shared crowding, 448 K. Any metal from the precursor by itself grows at this compound face's rates, though it would soon cover the face, so such growth may be false. At 250 °C in rev-vdW-DF2 the deposit rises in step with the precursor's dose, though the precursor alone deposits almost nothing. That run has only the shared steps, and may crowd the precursor's own O, N or Si differently, so either result may be false. The precursor's carbon has no sink in the model's main runs, so any that stays shuts the face, and limits the growth by assumption. A lack of deposition by the precursor alone, or a window's upper end, is therefore no sign that it's stable. In the other limit, if its carbon can also become graphite with no barrier, which may be too easy, the precursor alone first goes on depositing at 200 °C in rev-vdW-DF2. Only bare C atoms and chains become graphite, so any other fragments can jam the face, and delay that by over 100 K.", "rev-vdW-DF2": 548.0, "r²SCAN+rVV10": 673.0, "optB88-vdW": 473.0, "RPBE": 548.0}, {"member": "CoSi₂(110)", "note": "No temperature can be given in rev-vdW-DF2, r²SCAN+rVV10, optB88-vdW and RPBE. With shared crowding, 773 K. The precursor's carbon has no sink in the model's main runs, so any that stays shuts the face, and limits the growth by assumption. A lack of deposition by the precursor alone, or a window's upper end, is therefore no sign that it's stable. In the other limit, if its carbon can also become graphite with no barrier, which may be too easy, the precursor alone first goes on depositing at 475 °C in rev-vdW-DF2. Only bare C atoms and chains become graphite, so any other fragments can jam the face, and delay that by over 100 K."}, {"member": "CoSi₂(111)", "note": "No temperature can be given in RPBE. With shared crowding, 548 K. Any metal from the precursor by itself grows at this compound face's rates, though it would soon cover the face, so such growth may be false. The precursor's carbon has no sink in the model's main runs, so any that stays shuts the face, and limits the growth by assumption. A lack of deposition by the precursor alone, or a window's upper end, is therefore no sign that it's stable. In the other limit, if its carbon can also become graphite with no barrier, which may be too easy, the precursor alone first goes on depositing at 250 °C in rev-vdW-DF2. Only bare C atoms and chains become graphite, so any other fragments can jam the face, and delay that by over 100 K.", "rev-vdW-DF2": 523.0, "optB88-vdW": 573.0}]}, {"quantity": "the lowest temperature at which one dose of the precursor by itself leaves a C atom a nm² in broken ligands, in K", "methods_and_checks": ["Our own mean-field simulations of thermal ALD on one face of the film, every 25 °C from 50 to 650 °C, with rate constants from plane-wave DFT: rev-vdW-DF2's structures and vibrations, and each functional's single points. Doses are 10 Pa of the precursor for 2 s and 100 Pa of each co-reactant for 10 s. optB88-vdW is close kin to rev-vdW-DF2, and RPBE has no dispersion, which can give a molecule a false barrier to landing. The model has only the film's own surface and buries free carbon only where a quantity says so, so it can miss the decomposition that ends a real window. It assumes that by-products never return, so that an uphill cycle can run, that a dose of Si or B limits itself, and that just one layer of a compound film can react in a cycle, and mixes freely. It also assumes that H and a co-reactant's own species don't crowd the precursor's, though in DFT's layers they do. Many windows rest on that, so a note gives rev-vdW-DF2's value with shared crowding where it differs. Each cycle has its own list of steps, whose choice can change a carbon-bearing precursor's growth hundreds of times, and decide whether there is any. A full layer can jam, since a step's products need their whole size in it, which can give a false lack of growth. Growth can be very sensitive to those sizes: making one residue 7% smaller cut one cycle's a hundredfold, and giving fragments that differ only in H their own sizes, in place of one, moved some onsets by over 200 K, in several functionals alike. Growth counts as the film's where it's near its composition, the precursor doesn't go on depositing with its residues, and no one foreign solid stays favoured, with over one atom a nm² of its foreign elements on the face, through all the doses (in unlimited growth, the precursor's) of the last cycle, or of most of the last ones where they swing. One usually is after some dose, so a real film may be impure. Growth doesn't count as self-limited where a longer dose of the precursor, or of a co-reactant with Al or Zn, was found to raise the deposit steeply, to several layers. All four functionals put every checked deposition from a halide, a carbonyl or RuO4 too far uphill, by about half of its enthalpy's mean size, so a lack of growth, or etching, may be false even where they agree. This model missed our pass mark against published processes (70% of each outcome right, and temperatures within 50 K, better than guessing their median and 75% in order). So did an earlier version, whose cases guided its changes. It ran at its own doses, on flat faces, and is fitted to no case, but wasn't built blind to any. Growth counted, self-limited or not, at any temperature that the paper tried, unless one foreign solid stayed favoured. The figures are rev-vdW-DF2's. Its new cases are too few for a pass. Of 6 processes that grew the metal, it grew it in 3, but all of those are just old cases with one more dose. In 6 that grew an oxide or a nitride, it grew no metal, but nothing else either. For 7 precursors, its temperatures of decomposition were a mean 219 K from the published ones (42% of the absolute temperature; +162 K with its sign), or 120 K (23%; +40 K) if their carbon can become graphite, against 85 K for guessing their median. Many of the published ones are only upper bounds, and one is disputed. On the old cases, which are no test of the changes, it grew the metal in 19 of the 24 that did (RPBE in 4, and rev-vdW-DF2 in 2 if every adsorbate crowds every other), and wrongly in 3 of the 11 that didn't. It was off by 78 K (16%; +58 K) in 18 lowest reported temperatures of growth, against 47 K for guessing, and by 267 K (50%; +255 K) in 8 of decomposition, or 126 K (24%; +37 K) with graphite, against 86 K. Temperatures outside 50 to 650 °C count as those ends, and without graphite 9 of the 15 precursors didn't decompose below 650 °C. Most of the processes that grew the metal burn the ligands of Ru, Rh or Ir, and none confirms the model's growth from a chloride, or of a silicide or an aluminide. The model also missed our pass mark on published processes for Co, Cu, Ni, Pt, W and four nitrides, with no silicide or aluminide among them. They were listed beforehand, but the model was then changed after runs on closely related cycles, and a few weren't calculated. In rev-vdW-DF2 it grew the metal in 13 of 15 that did (7 if every adsorbate crowds every other, and 4 in RPBE), though two of those were only a Cu precursor's own decomposition. The count stayed at 13 until more of nitrogen's steps were added, which made it 14, but that came after these results had been seen, so the gain is no test. It grew the metal in just 2 of 12 more that had been set aside as poorer tests. It grew a conducting nitride in 2 of 10 that did, and only from 450 °C. Of 28 that gave an oxide, another nitride or nothing, it wrongly grew the conductor in 11 (4 with that crowding), and nothing in 14. With O₂ or O₃ as the only co-reactant, all 12 processes of Co, Cu, Ni and W really gave oxides, but it gave the metal in 7. It was off by a mean 122 K (23% of the absolute temperature; +89 K with its sign) in 11 lowest reported temperatures of growth, most of all on the nitrides, against 79 K for guessing their median. In 11 temperatures of decomposition, many only bounds and none on Cu or Ni, it was off by 264 K (51%; +264 K), or 135 K (26%; +84 K) with graphite, against 66 K. Those figures count as 650 °C the 2 that didn't grow below that, and the 7 that didn't decompose (1 with graphite)."], "members": [{"member": "CoSi(100)", "note": "With shared crowding, 423 K. Any metal from the precursor by itself grows at this compound face's rates, though it would soon cover the face, so such growth may be false. At 250 °C in rev-vdW-DF2 the deposit rises in step with the precursor's dose, though the precursor alone deposits almost nothing. That run has only the shared steps, and may crowd the precursor's own O, N or Si differently, so either result may be false. The precursor's carbon has no sink in the model's main runs, so any that stays shuts the face, and limits the growth by assumption. A lack of deposition by the precursor alone, or a window's upper end, is therefore no sign that it's stable. In the other limit, if its carbon can also become graphite with no barrier, which may be too easy, the precursor alone first goes on depositing at 200 °C in rev-vdW-DF2. Only bare C atoms and chains become graphite, so any other fragments can jam the face, and delay that by over 100 K.", "rev-vdW-DF2": 398.0, "r²SCAN+rVV10": 423.0, "optB88-vdW": 398.0, "RPBE": 398.0}, {"member": "CoSi₂(110)", "note": "None up to 923 K in RPBE. Perhaps lower in rev-vdW-DF2, r²SCAN+rVV10 and optB88-vdW. The precursor's carbon has no sink in the model's main runs, so any that stays shuts the face, and limits the growth by assumption. A lack of deposition by the precursor alone, or a window's upper end, is therefore no sign that it's stable. In the other limit, if its carbon can also become graphite with no barrier, which may be too easy, the precursor alone first goes on depositing at 475 °C in rev-vdW-DF2. Only bare C atoms and chains become graphite, so any other fragments can jam the face, and delay that by over 100 K.", "rev-vdW-DF2": 323.0, "r²SCAN+rVV10": 323.0, "optB88-vdW": 323.0}, {"member": "CoSi₂(111)", "note": "None up to 923 K in RPBE. Perhaps lower in rev-vdW-DF2, r²SCAN+rVV10 and optB88-vdW. Any metal from the precursor by itself grows at this compound face's rates, though it would soon cover the face, so such growth may be false. The precursor's carbon has no sink in the model's main runs, so any that stays shuts the face, and limits the growth by assumption. A lack of deposition by the precursor alone, or a window's upper end, is therefore no sign that it's stable. In the other limit, if its carbon can also become graphite with no barrier, which may be too easy, the precursor alone first goes on depositing at 250 °C in rev-vdW-DF2. Only bare C atoms and chains become graphite, so any other fragments can jam the face, and delay that by over 100 K.", "rev-vdW-DF2": 323.0, "r²SCAN+rVV10": 323.0, "optB88-vdW": 323.0}], "agreement": {"margin": 25.0, "all methods but RPBE": {"on_each_member's_sign": {"agree": 3, "disagree": 0}, "on_each_pair's_order": {"agree": 2, "disagree": 0, "too_close_to_tell": 1}}, "all methods": {"on_each_member's_sign": {"agree": 3, "disagree": 0}, "on_each_pair's_order": {"agree": 2, "disagree": 0, "too_close_to_tell": 1}}, "r²SCAN+rVV10 against rev-vdW-DF2": {"on_each_member's_sign": {"agree": 3, "disagree": 0}, "on_each_pair's_order": {"agree": 2, "disagree": 0, "too_close_to_tell": 1}, "mean_difference": 8.33, "mean_absolute_difference_as_percent_of_the_mean_size": 2.4, "mean_absolute_difference_in_changes_between_members_as_percent_of_their_mean_size": 33.3}, "optB88-vdW against rev-vdW-DF2": {"on_each_member's_sign": {"agree": 3, "disagree": 0}, "on_each_pair's_order": {"agree": 2, "disagree": 0, "too_close_to_tell": 1}, "mean_difference": 0.0, "mean_absolute_difference_as_percent_of_the_mean_size": 0.0, "mean_absolute_difference_in_changes_between_members_as_percent_of_their_mean_size": 0.0}}}, {"quantity": "the lowest temperature at which the precursor by itself goes on depositing if its carbon can also become graphite with no barrier, in K", "methods_and_checks": ["Our own mean-field simulations of thermal ALD on one face of the film, every 25 °C from 50 to 650 °C, with rate constants from plane-wave DFT: rev-vdW-DF2's structures and vibrations, and each functional's single points. Doses are 10 Pa of the precursor for 2 s and 100 Pa of each co-reactant for 10 s. optB88-vdW is close kin to rev-vdW-DF2, and RPBE has no dispersion, which can give a molecule a false barrier to landing. The model has only the film's own surface and buries free carbon only where a quantity says so, so it can miss the decomposition that ends a real window. It assumes that by-products never return, so that an uphill cycle can run, that a dose of Si or B limits itself, and that just one layer of a compound film can react in a cycle, and mixes freely. It also assumes that H and a co-reactant's own species don't crowd the precursor's, though in DFT's layers they do. Many windows rest on that, so a note gives rev-vdW-DF2's value with shared crowding where it differs. Each cycle has its own list of steps, whose choice can change a carbon-bearing precursor's growth hundreds of times, and decide whether there is any. A full layer can jam, since a step's products need their whole size in it, which can give a false lack of growth. Growth can be very sensitive to those sizes: making one residue 7% smaller cut one cycle's a hundredfold, and giving fragments that differ only in H their own sizes, in place of one, moved some onsets by over 200 K, in several functionals alike. Growth counts as the film's where it's near its composition, the precursor doesn't go on depositing with its residues, and no one foreign solid stays favoured, with over one atom a nm² of its foreign elements on the face, through all the doses (in unlimited growth, the precursor's) of the last cycle, or of most of the last ones where they swing. One usually is after some dose, so a real film may be impure. Growth doesn't count as self-limited where a longer dose of the precursor, or of a co-reactant with Al or Zn, was found to raise the deposit steeply, to several layers. All four functionals put every checked deposition from a halide, a carbonyl or RuO4 too far uphill, by about half of its enthalpy's mean size, so a lack of growth, or etching, may be false even where they agree. This model missed our pass mark against published processes (70% of each outcome right, and temperatures within 50 K, better than guessing their median and 75% in order). So did an earlier version, whose cases guided its changes. It ran at its own doses, on flat faces, and is fitted to no case, but wasn't built blind to any. Growth counted, self-limited or not, at any temperature that the paper tried, unless one foreign solid stayed favoured. The figures are rev-vdW-DF2's. Its new cases are too few for a pass. Of 6 processes that grew the metal, it grew it in 3, but all of those are just old cases with one more dose. In 6 that grew an oxide or a nitride, it grew no metal, but nothing else either. For 7 precursors, its temperatures of decomposition were a mean 219 K from the published ones (42% of the absolute temperature; +162 K with its sign), or 120 K (23%; +40 K) if their carbon can become graphite, against 85 K for guessing their median. Many of the published ones are only upper bounds, and one is disputed. On the old cases, which are no test of the changes, it grew the metal in 19 of the 24 that did (RPBE in 4, and rev-vdW-DF2 in 2 if every adsorbate crowds every other), and wrongly in 3 of the 11 that didn't. It was off by 78 K (16%; +58 K) in 18 lowest reported temperatures of growth, against 47 K for guessing, and by 267 K (50%; +255 K) in 8 of decomposition, or 126 K (24%; +37 K) with graphite, against 86 K. Temperatures outside 50 to 650 °C count as those ends, and without graphite 9 of the 15 precursors didn't decompose below 650 °C. Most of the processes that grew the metal burn the ligands of Ru, Rh or Ir, and none confirms the model's growth from a chloride, or of a silicide or an aluminide. The model also missed our pass mark on published processes for Co, Cu, Ni, Pt, W and four nitrides, with no silicide or aluminide among them. They were listed beforehand, but the model was then changed after runs on closely related cycles, and a few weren't calculated. In rev-vdW-DF2 it grew the metal in 13 of 15 that did (7 if every adsorbate crowds every other, and 4 in RPBE), though two of those were only a Cu precursor's own decomposition. The count stayed at 13 until more of nitrogen's steps were added, which made it 14, but that came after these results had been seen, so the gain is no test. It grew the metal in just 2 of 12 more that had been set aside as poorer tests. It grew a conducting nitride in 2 of 10 that did, and only from 450 °C. Of 28 that gave an oxide, another nitride or nothing, it wrongly grew the conductor in 11 (4 with that crowding), and nothing in 14. With O₂ or O₃ as the only co-reactant, all 12 processes of Co, Cu, Ni and W really gave oxides, but it gave the metal in 7. It was off by a mean 122 K (23% of the absolute temperature; +89 K with its sign) in 11 lowest reported temperatures of growth, most of all on the nitrides, against 79 K for guessing their median. In 11 temperatures of decomposition, many only bounds and none on Cu or Ni, it was off by 264 K (51%; +264 K), or 135 K (26%; +84 K) with graphite, against 66 K. Those figures count as 650 °C the 2 that didn't grow below that, and the 7 that didn't decompose (1 with graphite)."], "members": [{"member": "CoSi(100)", "note": "With shared crowding, 423 K. Any metal from the precursor by itself grows at this compound face's rates, though it would soon cover the face, so such growth may be false. At 250 °C in rev-vdW-DF2 the deposit rises in step with the precursor's dose, though the precursor alone deposits almost nothing. That run has only the shared steps, and may crowd the precursor's own O, N or Si differently, so either result may be false. The precursor's carbon has no sink in the model's main runs, so any that stays shuts the face, and limits the growth by assumption. A lack of deposition by the precursor alone, or a window's upper end, is therefore no sign that it's stable. In the other limit, if its carbon can also become graphite with no barrier, which may be too easy, the precursor alone first goes on depositing at 200 °C in rev-vdW-DF2. Only bare C atoms and chains become graphite, so any other fragments can jam the face, and delay that by over 100 K.", "rev-vdW-DF2": 473.0, "optB88-vdW": 473.0, "RPBE": 523.0}, {"member": "CoSi₂(110)", "note": "No temperature can be given in RPBE. With shared crowding, none. The precursor's carbon has no sink in the model's main runs, so any that stays shuts the face, and limits the growth by assumption. A lack of deposition by the precursor alone, or a window's upper end, is therefore no sign that it's stable. In the other limit, if its carbon can also become graphite with no barrier, which may be too easy, the precursor alone first goes on depositing at 475 °C in rev-vdW-DF2. Only bare C atoms and chains become graphite, so any other fragments can jam the face, and delay that by over 100 K.", "rev-vdW-DF2": 748.0, "r²SCAN+rVV10": 798.0, "optB88-vdW": 723.0}, {"member": "CoSi₂(111)", "note": "No temperature can be given in RPBE. With shared crowding, 548 K. Any metal from the precursor by itself grows at this compound face's rates, though it would soon cover the face, so such growth may be false. The precursor's carbon has no sink in the model's main runs, so any that stays shuts the face, and limits the growth by assumption. A lack of deposition by the precursor alone, or a window's upper end, is therefore no sign that it's stable. In the other limit, if its carbon can also become graphite with no barrier, which may be too easy, the precursor alone first goes on depositing at 250 °C in rev-vdW-DF2. Only bare C atoms and chains become graphite, so any other fragments can jam the face, and delay that by over 100 K.", "rev-vdW-DF2": 523.0, "optB88-vdW": 573.0}]}, {"quantity": "the width of the film's window of self-limited growth up to 400 °C, in K (25 for each temperature in it)", "methods_and_checks": ["Our own mean-field simulations of thermal ALD on one face of the film, every 25 °C from 50 to 650 °C, with rate constants from plane-wave DFT: rev-vdW-DF2's structures and vibrations, and each functional's single points. Doses are 10 Pa of the precursor for 2 s and 100 Pa of each co-reactant for 10 s. optB88-vdW is close kin to rev-vdW-DF2, and RPBE has no dispersion, which can give a molecule a false barrier to landing. The model has only the film's own surface and buries free carbon only where a quantity says so, so it can miss the decomposition that ends a real window. It assumes that by-products never return, so that an uphill cycle can run, that a dose of Si or B limits itself, and that just one layer of a compound film can react in a cycle, and mixes freely. It also assumes that H and a co-reactant's own species don't crowd the precursor's, though in DFT's layers they do. Many windows rest on that, so a note gives rev-vdW-DF2's value with shared crowding where it differs. Each cycle has its own list of steps, whose choice can change a carbon-bearing precursor's growth hundreds of times, and decide whether there is any. A full layer can jam, since a step's products need their whole size in it, which can give a false lack of growth. Growth can be very sensitive to those sizes: making one residue 7% smaller cut one cycle's a hundredfold, and giving fragments that differ only in H their own sizes, in place of one, moved some onsets by over 200 K, in several functionals alike. Growth counts as the film's where it's near its composition, the precursor doesn't go on depositing with its residues, and no one foreign solid stays favoured, with over one atom a nm² of its foreign elements on the face, through all the doses (in unlimited growth, the precursor's) of the last cycle, or of most of the last ones where they swing. One usually is after some dose, so a real film may be impure. Growth doesn't count as self-limited where a longer dose of the precursor, or of a co-reactant with Al or Zn, was found to raise the deposit steeply, to several layers. All four functionals put every checked deposition from a halide, a carbonyl or RuO4 too far uphill, by about half of its enthalpy's mean size, so a lack of growth, or etching, may be false even where they agree. This model missed our pass mark against published processes (70% of each outcome right, and temperatures within 50 K, better than guessing their median and 75% in order). So did an earlier version, whose cases guided its changes. It ran at its own doses, on flat faces, and is fitted to no case, but wasn't built blind to any. Growth counted, self-limited or not, at any temperature that the paper tried, unless one foreign solid stayed favoured. The figures are rev-vdW-DF2's. Its new cases are too few for a pass. Of 6 processes that grew the metal, it grew it in 3, but all of those are just old cases with one more dose. In 6 that grew an oxide or a nitride, it grew no metal, but nothing else either. For 7 precursors, its temperatures of decomposition were a mean 219 K from the published ones (42% of the absolute temperature; +162 K with its sign), or 120 K (23%; +40 K) if their carbon can become graphite, against 85 K for guessing their median. Many of the published ones are only upper bounds, and one is disputed. On the old cases, which are no test of the changes, it grew the metal in 19 of the 24 that did (RPBE in 4, and rev-vdW-DF2 in 2 if every adsorbate crowds every other), and wrongly in 3 of the 11 that didn't. It was off by 78 K (16%; +58 K) in 18 lowest reported temperatures of growth, against 47 K for guessing, and by 267 K (50%; +255 K) in 8 of decomposition, or 126 K (24%; +37 K) with graphite, against 86 K. Temperatures outside 50 to 650 °C count as those ends, and without graphite 9 of the 15 precursors didn't decompose below 650 °C. Most of the processes that grew the metal burn the ligands of Ru, Rh or Ir, and none confirms the model's growth from a chloride, or of a silicide or an aluminide. The model also missed our pass mark on published processes for Co, Cu, Ni, Pt, W and four nitrides, with no silicide or aluminide among them. They were listed beforehand, but the model was then changed after runs on closely related cycles, and a few weren't calculated. In rev-vdW-DF2 it grew the metal in 13 of 15 that did (7 if every adsorbate crowds every other, and 4 in RPBE), though two of those were only a Cu precursor's own decomposition. The count stayed at 13 until more of nitrogen's steps were added, which made it 14, but that came after these results had been seen, so the gain is no test. It grew the metal in just 2 of 12 more that had been set aside as poorer tests. It grew a conducting nitride in 2 of 10 that did, and only from 450 °C. Of 28 that gave an oxide, another nitride or nothing, it wrongly grew the conductor in 11 (4 with that crowding), and nothing in 14. With O₂ or O₃ as the only co-reactant, all 12 processes of Co, Cu, Ni and W really gave oxides, but it gave the metal in 7. It was off by a mean 122 K (23% of the absolute temperature; +89 K with its sign) in 11 lowest reported temperatures of growth, most of all on the nitrides, against 79 K for guessing their median. In 11 temperatures of decomposition, many only bounds and none on Cu or Ni, it was off by 264 K (51%; +264 K), or 135 K (26%; +84 K) with graphite, against 66 K. Those figures count as 650 °C the 2 that didn't grow below that, and the 7 that didn't decompose (1 with graphite)."], "members": [{"member": "CoSi(100)", "note": "Any metal from the precursor by itself grows at this compound face's rates, though it would soon cover the face, so such growth may be false. At 250 °C in rev-vdW-DF2 the deposit rises in step with the precursor's dose, though the precursor alone deposits almost nothing. That run has only the shared steps, and may crowd the precursor's own O, N or Si differently, so either result may be false. The precursor's carbon has no sink in the model's main runs, so any that stays shuts the face, and limits the growth by assumption. A lack of deposition by the precursor alone, or a window's upper end, is therefore no sign that it's stable. In the other limit, if its carbon can also become graphite with no barrier, which may be too easy, the precursor alone first goes on depositing at 200 °C in rev-vdW-DF2. Only bare C atoms and chains become graphite, so any other fragments can jam the face, and delay that by over 100 K. Growth counts as self-limited at 375 to 575 °C in RPBE, though it's unlimited at a lower temperature. Only thresholds tell the two apart, so it may still rise in step with the dose. ", "rev-vdW-DF2": 0.0, "r²SCAN+rVV10": 0.0, "optB88-vdW": 0.0, "RPBE": 0.0}, {"member": "CoSi₂(110)", "note": "The precursor's carbon has no sink in the model's main runs, so any that stays shuts the face, and limits the growth by assumption. A lack of deposition by the precursor alone, or a window's upper end, is therefore no sign that it's stable. In the other limit, if its carbon can also become graphite with no barrier, which may be too easy, the precursor alone first goes on depositing at 475 °C in rev-vdW-DF2. Only bare C atoms and chains become graphite, so any other fragments can jam the face, and delay that by over 100 K.", "rev-vdW-DF2": 0.0, "r²SCAN+rVV10": 0.0, "optB88-vdW": 0.0, "RPBE": 0.0}, {"member": "CoSi₂(111)", "note": "Any metal from the precursor by itself grows at this compound face's rates, though it would soon cover the face, so such growth may be false. The precursor's carbon has no sink in the model's main runs, so any that stays shuts the face, and limits the growth by assumption. A lack of deposition by the precursor alone, or a window's upper end, is therefore no sign that it's stable. In the other limit, if its carbon can also become graphite with no barrier, which may be too easy, the precursor alone first goes on depositing at 250 °C in rev-vdW-DF2. Only bare C atoms and chains become graphite, so any other fragments can jam the face, and delay that by over 100 K. In rev-vdW-DF2 at 400 °C a dose converts or removes nearly all of the main solid in the one layer within reach, so with a deeper reach it might go on.", "rev-vdW-DF2": 0.0, "r²SCAN+rVV10": 0.0, "optB88-vdW": 0.0, "RPBE": 0.0}], "agreement": {"margin": 25.0, "all methods but RPBE": {"on_each_member's_sign": {"agree": 0, "disagree": 0, "too_close_to_tell": 3}, "on_each_pair's_order": {"agree": 0, "disagree": 0, "too_close_to_tell": 3}}, "all methods": {"on_each_member's_sign": {"agree": 0, "disagree": 0, "too_close_to_tell": 3}, "on_each_pair's_order": {"agree": 0, "disagree": 0, "too_close_to_tell": 3}}, "r²SCAN+rVV10 against rev-vdW-DF2": {"on_each_member's_sign": {"agree": 0, "disagree": 0, "too_close_to_tell": 3}, "on_each_pair's_order": {"agree": 0, "disagree": 0, "too_close_to_tell": 3}, "mean_difference": 0.0, "mean_absolute_difference_as_percent_of_the_mean_size": null, "mean_absolute_difference_in_changes_between_members_as_percent_of_their_mean_size": null}, "optB88-vdW against rev-vdW-DF2": {"on_each_member's_sign": {"agree": 0, "disagree": 0, "too_close_to_tell": 3}, "on_each_pair's_order": {"agree": 0, "disagree": 0, "too_close_to_tell": 3}, "mean_difference": 0.0, "mean_absolute_difference_as_percent_of_the_mean_size": null, "mean_absolute_difference_in_changes_between_members_as_percent_of_their_mean_size": null}, "RPBE against rev-vdW-DF2": {"on_each_member's_sign": {"agree": 0, "disagree": 0, "too_close_to_tell": 3}, "on_each_pair's_order": {"agree": 0, "disagree": 0, "too_close_to_tell": 3}, "mean_difference": 0.0, "mean_absolute_difference_as_percent_of_the_mean_size": null, "mean_absolute_difference_in_changes_between_members_as_percent_of_their_mean_size": null}}}]}